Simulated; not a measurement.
{"series": "Adsorption of MoO2Cl2 on monoclinic HfO₂(001), beyond DFT", "what_changes": "how the surface is ended", "about": "These values are gathered from the members' own records, and the series may have further members that aren't given here. A pair of members is compared in the methods that have both. The methods disagree on it if two put it in opposite orders, each by more than any stated margin, and it's otherwise too close to tell if one is within that margin. Signs are counted likewise. A percentage is null where the mean size is within the margin. Agreement between methods doesn't show that they're right.", "quantities": [{"quantity": "adsorption energy, in eV", "methods_and_checks": ["Plane-wave PAW DFT, with one adsorbate in a periodic slab's cell. A learned potential proposed the poses, r²SCAN+rVV10 relaxed the best, and the other functionals took its lowest structure, which they relaxed again on metals and left as it was elsewhere, so another form may be lower in them. Each value is for the lowest structure found in which the adsorbate stays whole, counted from the clean slab and the free adsorbate, and is negative for binding. A member that reacted in every start, or in effect in its lowest structure, is missing. Reactions weren't searched for and no barrier was calculated, so a member with no remark on a lower product may be only metastable too. Members can also differ in their cell, as each one's coverage shows, and unlike surfaces in their slab's thickness and in how fully they're ended. The methods beyond DFT are single points on r²SCAN+rVV10's structures. The RPA takes the whole slab and PBEsol's orbitals, and rSE adds renormalised single excitations. A CCSD(T)-corrected value is RPA+rSE's on the slab, or failing that r²SCAN+rVV10's, plus CCSD(T)'s difference from it on a capped cluster."], "members": [{"member": "bare monoclinic HfO₂(001)", "note": "0.9 per nm²; O bonded to the surface's Hf at 2.03 Å, with 1 Mo–Cl bond much stretched, with 1 Hf–O bond of the slab opened; counted from a metastable form of the clean slab; the search also met a lower product of a reaction, at -4.39 eV in r²SCAN+rVV10; in r²SCAN+rVV10 its class is unchecked against measurements; its own record has a doubt; in RPA+rSE its class is unchecked against measurements", "RPA+rSE": -3.95, "RPA": -3.65, "r²SCAN+rVV10": -3.91, "rev-vdW-DF2": -3.29, "RPBE-D3": -2.84, "HSE06-D3": -4.04, "ωB97M-V": -3.91}, {"member": "fluorinated monoclinic HfO₂(001), with 7.6 bridging F per nm²", "note": "0.9 per nm²; Mo bonded to the surface's O at 1.94 Å, with 1 Mo–Cl bond much stretched; counted from a metastable form of the clean slab; in r²SCAN+rVV10 its class is unchecked against measurements; its own record has a doubt; in RPA+rSE its class is unchecked against measurements", "RPA+rSE": -2.37, "RPA": -1.94, "r²SCAN+rVV10": -2.22, "rev-vdW-DF2": -1.77, "RPBE-D3": -1.51, "HSE06-D3": -2.28, "ωB97M-V": -2.25}, {"member": "aminated monoclinic HfO₂(001), with 3.8 bridging NH₂ and 3.8 bridging OH per nm²", "note": "0.9 per nm²; Mo bonded to the surface's O at 1.98 Å, hydrogen-bonded; counted from a metastable form of the clean slab; in r²SCAN+rVV10 its class is unchecked against measurements; in RPA+rSE its class is unchecked against measurements", "RPA+rSE": -2.05, "RPA": -1.7, "r²SCAN+rVV10": -1.93, "rev-vdW-DF2": -1.52, "RPBE-D3": -1.47, "HSE06-D3": -2.14, "ωB97M-V": -2.01}, {"member": "hydroxylated monoclinic HfO₂(001), with 7.6 bridging OH per nm²", "note": "0.9 per nm²; Mo bonded to the surface's O at 1.92 Å, hydrogen-bonded; in r²SCAN+rVV10 its class is unchecked against measurements; in RPA+rSE its class is unchecked against measurements", "RPA+rSE": -2.24, "RPA": -1.81, "r²SCAN+rVV10": -2.1, "rev-vdW-DF2": -1.67, "RPBE-D3": -1.43, "HSE06-D3": -2.22, "ωB97M-V": -2.11}], "agreement": {"margin": 0.05, "all methods": {"on_each_member's_sign": {"agree": 4, "disagree": 0}, "on_each_pair's_order": {"agree": 4, "disagree": 0, "too_close_to_tell": 2}}, "RPA against RPA+rSE": {"on_each_member's_sign": {"agree": 4, "disagree": 0}, "on_each_pair's_order": {"agree": 6, "disagree": 0}, "mean_difference": 0.378, "mean_absolute_difference_as_percent_of_the_mean_size": 14.2, "mean_absolute_difference_in_changes_between_members_as_percent_of_their_mean_size": 8.1}, "r²SCAN+rVV10 against RPA+rSE": {"on_each_member's_sign": {"agree": 4, "disagree": 0}, "on_each_pair's_order": {"agree": 6, "disagree": 0}, "mean_difference": 0.112, "mean_absolute_difference_as_percent_of_the_mean_size": 4.2, "mean_absolute_difference_in_changes_between_members_as_percent_of_their_mean_size": 6.0}, "rev-vdW-DF2 against RPA+rSE": {"on_each_member's_sign": {"agree": 4, "disagree": 0}, "on_each_pair's_order": {"agree": 6, "disagree": 0}, "mean_difference": 0.59, "mean_absolute_difference_as_percent_of_the_mean_size": 22.2, "mean_absolute_difference_in_changes_between_members_as_percent_of_their_mean_size": 7.2}, "RPBE-D3 against RPA+rSE": {"on_each_member's_sign": {"agree": 4, "disagree": 0}, "on_each_pair's_order": {"agree": 4, "disagree": 0, "too_close_to_tell": 2}, "mean_difference": 0.84, "mean_absolute_difference_as_percent_of_the_mean_size": 31.7, "mean_absolute_difference_in_changes_between_members_as_percent_of_their_mean_size": 28.1}, "HSE06-D3 against RPA+rSE": {"on_each_member's_sign": {"agree": 4, "disagree": 0}, "on_each_pair's_order": {"agree": 6, "disagree": 0}, "mean_difference": -0.0175, "mean_absolute_difference_as_percent_of_the_mean_size": 2.7, "mean_absolute_difference_in_changes_between_members_as_percent_of_their_mean_size": 11.1}, "ωB97M-V against RPA+rSE": {"on_each_member's_sign": {"agree": 4, "disagree": 0}, "on_each_pair's_order": {"agree": 6, "disagree": 0}, "mean_difference": 0.0825, "mean_absolute_difference_as_percent_of_the_mean_size": 3.1, "mean_absolute_difference_in_changes_between_members_as_percent_of_their_mean_size": 6.0}}}]}